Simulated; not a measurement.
{"formula": "Ti3Rh", "space_group": "Immm", "property": "magnetic ground state among collinear orders", "method": {"name": "r²SCAN", "program": "dft", "known_error": "On metals with no moment on V to Ni or in an f shell in our tests, it told rightly whether a magnet has a net moment or is an antiferromagnet in 4 of 7, gave moments to 7 of 18 that have no magnetic order, and made weak magnets' moments several times too large. Its competing phases and elements may have used any of our builds. Put on one zero, their energies agreed within 0.13 meV per atom in nine of ten, but about one magnetic run in fifty ended in another state."}, "notes": ["The moments are spins alone, and a site's is that within a sphere whose radius is about 0.4 of its atom's shortest bond.", "A label such as Ti2 counts that element's sites, in the structure's order."], "caution": "Some of these results are doubtful; see the notes after them.", "values": {"magnetic_order": "antiferromagnetic", "kind_of_order_is_decided_in_this_method": false, "net_moment_μB_per_formula_unit": 0.0, "site_moments_μB": {"Ti2": [0.24, -0.24]}, "list_of_orders": [{"order": "the ground state's order (spins opposed in half of the Ti2–Ti2 pairs at 2.72 Å, none at 4.31 Å and all at 4.44 Å)", "energy_meV_per_magnetic_atom": -3.4}, {"order": "spins opposed in half of the Ti2–Ti2 pairs at 2.72 Å, all at 4.31 Å and all at 4.44 Å", "energy_meV_per_magnetic_atom": -2.4}, {"order": "spins opposed in half of the Ti2–Ti2 pairs at 2.72 Å, none at 4.31 Å and none at 4.44 Å", "energy_meV_per_magnetic_atom": -0.6}, {"order": "no moments", "energy_meV_per_magnetic_atom": 0}]}, "structure": {"cell": {"a": 3.092, "b": 4.432, "c": 9.111}, "sites": [["Ti", "2a", 0, 0, 0], ["Ti", "4j", 0.5, 0, 0.2624], ["Rh", "2c", 0.5, 0.5, 0]], "relaxed_in": "r²SCAN", "starting_structure": "a guess, made by putting other elements into another crystal's structure, and relaxing or resizing it with learned potentials"}, "ground_state": {"method": "r²SCAN", "program": "dft", "energy_above_hull_meV_per_atom": 24}, "notes_on_the_results": {"notes": ["By their coarse meshes of k-points, the list's energies can be several meV off.", "The magnetic order is undecided, since the lowest states are too close to rank with confidence. The values are for one of them. Spins are opposed in half of the Ti2–Ti2 pairs at 2.71 Å and in all at 3.09 Å. The spins form alternating (110) layers, 2.5 Å apart. Only some starts reach its moments, and DFT often gives such a metal moments that the real one lacks, so this one's may not be real.", "This is the lowest state found from 12 collinear starts. The list's distances and energies, per magnetic atom, are from rougher runs with fewer k-points, on the structure relaxed from parallel spins. With the two compared states relaxed and with the full k-points, this state lies 4.0 meV per magnetic atom below the state without moments. The atoms that count as magnetic here are 2/3 of the Ti.", "In its magnetic order, a distortion strains the crystal by up to 0.2%, which is averaged out in the structure that is given."]}}